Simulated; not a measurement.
{"formula": "Fr2YInCl6", "space_group": "Fm-3m", "property": "effective masses", "method": {"name": "r²SCAN+rVV10 without spin–orbit coupling or phonons, as the bare bands' conductivity masses, averaged over each edge's carriers at 300 K", "program": "The DFT code and BoltzTraP2 26.3.1", "known_error": "In our tests against HSE06 with spin–orbit coupling, r²SCAN's mean masses were 8% off for the electrons of 12 semiconductors and 13% off for the holes of nine, which were mostly too light."}, "notes": ["The distance to the next band is the least at one k-point, among the states within 0.1 eV of the edge.", "Spin–orbit coupling on its heavy atoms can change the masses markedly.", "The remaining notes are on the crystal's structure and ground state.", "Nearly all the compounds of Fr from which the hull is built are copies of like elements' compounds, so a missing competing phase is likelier than usual.", "The gap of a halide in r²SCAN+rVV10 is typically 25 to 35% too narrow, by our tests."], "structure": {"cell": {"a": 11.22}, "sites": [["Fr", "8c", 0.25, 0.25, 0.25], ["Y", "4a", 0, 0, 0], ["In", "4b", 0.5, 0.5, 0.5], ["Cl", "24e", 0.2333, 0, 0]], "relaxed_in": "r²SCAN+rVV10", "starting_structure": "a guess, made by putting other elements into another crystal's structure, with its cell estimated from like compounds, by learned potentials and a fit to DFT's volumes"}, "values": {"electron_mass_mₑ": 1.0, "electron_density_of_states_mass_mₑ": 2.5, "effective_density_of_conduction_states_at_300_K_per_cm3": 1e+20, "conduction_bottom_at": "L", "distance_to_the_next_conduction_band_eV": 0.15, "hole_mass_mₑ": 0.73, "hole_density_of_states_mass_mₑ": 1.7, "effective_density_of_valence_states_at_300_K_per_cm3": 5.5e+19, "valence_top_at": "L", "distance_to_the_next_valence_band_eV": 2.24}, "ground_state": {"method": "r²SCAN+rVV10", "program": "dft", "energy_above_hull_meV_per_atom": 38, "magnetic_order": "none"}, "run_times": {"this_property": ["r²SCAN+rVV10 single point with band energies (10 atoms, 3×3×3 k-mesh, bands at 16 k-points): 25 s on 4 vCPUs (Intel Xeon).", "r²SCAN+rVV10 single point with band energies, 4 runs (10 atoms, 3×3×3 k-mesh): from 8 s (bands at 80 k-points) to 42 s (bands at 320 k-points) on 16 vCPUs, summing to 98 s.", "BoltzTraP2, band interpolation and Boltzmann transport (10 atoms, 5 bands, 204 irreducible k-points): 5 s on 4 vCPUs (AMD EPYC).", "Together these used 28 vCPU-minutes."]}}